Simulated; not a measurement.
{"reaction": "Co(CH2CHCH2)(CO)3 + AlH3 → CoH(CO)3 + AlH2(CH2CHCH2)", "what": "Exchange of ligands in the gas: CH2CHCH2 on Co changes places with H on the Al of AlH3.", "abbreviations": {"CH2CHCH2": "allyl"}, "about": "One reaction of two uncharged molecules in the gas. The first is a precursor for atomic layer or chemical vapour deposition, a fragment of one or the product of its earlier exchanges, and the other a co-reactant, etchant, by-product or radical that it may meet. Such reactions run where doses overlap, and are only analogues of those on a surface. The reaction was listed by rule, so the same pair may react faster in another way, and its molecules may never have been made. Each is taken as a monomer, though some, such as BH3 and many of Al's, dimerise. Formulas show which atoms are joined, and no multiple bonds.", "method": {"program": "PySCF 2.15.1, in Gaussian basis sets with density fitting. Elements beyond Kr have scalar-relativistic core potentials, and lighter ones no relativity.", "search": "The learned potential OrbMol-v2 searched each molecule's shapes, conformers and spins. It sought the path from random guesses with the bonds half made, and by drawing the free molecules together, and followed each saddle down on both sides. Isomers of one complex are taken to interconvert freely.", "structures": "The lowest few forms of each molecule and the lowest path's saddles were relaxed in ωB97X-D3(BJ), in def2-TZVP with def2-SVP on C and H. So were that path's intermediates, and the reactants' complex and the deepest one where the potential binds them by over 34 kJ/mol, in one whole spin. That functional also gave the harmonic vibrations (by finite differences), the dipoles, the Mayer bond orders and the Hirshfeld charges, whose free atoms are spherical, spin-restricted Hartree–Fock ones. A structure that is marked as repeated is ωB97X-V's instead, as are its vibrations.", "energies": "Single points on those structures in def2-TZVPD, with no counterpoise correction. ωB97M-V is the main method, and each molecule has the spin that is lowest in it. Open shells are unrestricted, and so is a singlet saddle, pair's complex or molecule with a partly filled d shell, where ωB97X-D3(BJ) finds that lower. Those states were tested for stability only in that functional, from which the others start. The d⁰ molecules of Cr, Ru and Os were tested too, unless a doubt says otherwise, but are taken as open shells only where all four functionals prefer that by 8 kJ/mol or more, since exact exchange favours it. Other singlet molecules are restricted and untested. r²SCAN has no exact exchange, and usually puts barriers too low. Spin–orbit coupling is left out, but for the levels of free O, OH and halogen atoms, which are from separate first-order PBE0 runs in our DFT code.", "CCSD(T)": "On restricted Hartree–Fock orbitals with a frozen core, in def2-TZVPP, plus MP2's change on going to def2-QZVPP. It isn't extrapolated to a complete basis. Transition metals' outer s and p shells, and the d shells of Ga to Br and In to I, are correlated in these valence bases with no counterpoise correction, which overbinds their saddles and complexes (by up to 26 kJ/mol, or 39%, in a few tests in MP2).", "thermal_terms": "Ideal gases at 1 bar, of rigid rotors with unscaled harmonic vibrations, each in one conformer. The entropy of modes under about 100 cm⁻¹ is damped by Grimme's formula. All the methods share these terms.", "rates": "Transition-state theory from the free reactants over each saddle, with Eckart's tunnelling. That is in series with their meeting, as hard spheres 5 Å across, and with the products' parting, by detailed balance with such a meeting (or for a single product, with its falling apart at kT/h). They're forward rates, in the limit of high pressure, with any complex in a steady state. An error of 10 kJ/mol changes one eightfold at 300 °C. The shared entropies' error can be tenfold too, and isn't in the spread."}, "known_errors": ["Against measurements on small molecules, ωB97M-V missed three of our five marks. Its reaction enthalpies are off by 7 kJ/mol on average (8%) in 27 cases with no transition metal, which passed, and by 20 (24%) in 14 with one, which missed. Its 16 rates of abstraction are off threefold on average, which passed. Its 12 other rates are off twentyfold, and their changes between like cases by 106%, which missed. The worst are its only two of transition metals: Ti(NMe2)4 with NH3 is ten million times too slow, for no known reason, and Fe(CO)4 with H2, which changes spin, 20,000 times too fast. Its 20 activation energies are off by 7 kJ/mol (42%), which missed. In that order CCSD(T), which lacks that Ti case, is off by 6%, 16%, elevenfold, eightfold and 21%. Four more cases have no calculated rate. Nearly all the rates are of silanes and germanes, and none is of Mo, W, Ru, Rh or Ir, nor of an exchange between centres, a silylation, an addition to an oxo or a transfer of O.", "DFT refines only the potential's lowest saddle for a stage, unless that fails. "], "molecules": {"Co(CH2CHCH2)(CO)3": {"spin": "singlet", "reacting_bonds": ["Co–C 1.99 Å, order 0.48; summed over that group's 3 donor atoms, 1.93"], "charges_e": ["Co -0.02"], "dipole_D": 1.75, "symmetry_number": 1}, "AlH3": {"spin": "singlet", "reacting_bonds": ["Al–H 1.59 Å, order 0.95"], "charges_e": ["Al +0.49"], "dipole_D": 0.0, "symmetry_number": 6}, "CoH(CO)3": {"spin": "singlet", "reacting_bonds": ["Co–H 1.50 Å, order 0.70"], "charges_e": ["Co -0.07"], "dipole_D": 0.45, "symmetry_number": 2}, "AlH2(CH2CHCH2)": {"spin": "singlet", "reacting_bonds": ["Al–C 2.01 Å, order 0.87; summed over that group's 3 donor atoms, 1.56"], "charges_e": ["Al +0.39"], "dipole_D": 1.61, "symmetry_number": 1}}, "reaction_enthalpy_at_298_K_kJ_mol": {"ωB97M-V": 41.6, "PW6B95-D3(BJ)": 32.9, "PBE0-D3(BJ)": 37.8, "r²SCAN-D4": 62.0, "CCSD(T)": 84.0, "range": "51.1 kJ/mol, 99% of their mean size", "signs": "agree"}, "of_which_zero_point_kJ_mol": -0.5, "reaction_entropy_at_298_K_J_mol_K": 45.2, "ωB97M-V_reaction_free_energy_at_1_bar_kJ_mol": {"100 °C": 24.4, "200 °C": 19.4, "300 °C": 14.2, "400 °C": 9.0}, "doubts": ["Some of these results are doubtful; see the notes after them."], "notes_on_the_results": {"doubts": ["CCSD(T) is unsure for Co(CH2CHCH2)(CO)3, whose T1 diagnostic is 0.052.", "CCSD(T) is unsure for CoH(CO)3, whose T1 diagnostic is 0.051."]}, "run_times": ["search over shapes, conformers and spins, with the learned potential OrbMol-v2, 4 runs (4 to 15 atoms): 13 to 78 s each on 4 vCPUs (AMD EPYC, Intel Xeon).", "ωB97X-D3(BJ) relaxations and vibrations, and single points in four functionals, in PySCF (15 atoms): 2,497 s on 8 vCPUs (AMD EPYC).", "ωB97X-D3(BJ) relaxations and vibrations, and single points in four functionals, in PySCF, 2 runs (4 to 11 atoms): 15 to 243 s each on 4 vCPUs (AMD EPYC).", "ωB97X-D3(BJ) relaxations and vibrations, and single points in four functionals, in PySCF (8 atoms): 3,042 s on 16 vCPUs (AMD EPYC).", "search for a reaction's path, with the learned potential OrbMol-v2, 2 runs (19 atoms): 806 to 938 s each on 16 vCPUs (AMD EPYC, Intel Xeon).", "ωB97X-D3(BJ) saddle search and vibrations, and single points in four functionals, in PySCF, 2 runs (19 atoms): 2,902 to 13,504 s each on 16 vCPUs (AMD EPYC).", "ωB97X-V saddle search and vibrations, and single points in four functionals, in PySCF (19 atoms): 9,620 s on 32 vCPUs (AMD EPYC).", "ωB97X-D3(BJ) relaxation of a complex, its vibrations, and single points in four functionals, in PySCF, 3 runs (19 atoms): 1,601 to 1,953 s each on 16 vCPUs (AMD EPYC).", "ωB97X-V relaxation of a complex, its vibrations, and single points in four functionals, in PySCF (19 atoms): 2,417 s on 32 vCPUs (AMD EPYC).", "CCSD(T) in a triple-zeta basis, and MP2 in that and a quadruple-zeta one, in PySCF (15 atoms): 4,518 s on 32 vCPUs (AMD EPYC).", "CCSD(T) in a triple-zeta basis, and MP2 in that and a quadruple-zeta one, in PySCF (4 atoms): 7 s on 4 vCPUs (AMD EPYC).", "CCSD(T) in a triple-zeta basis, and MP2 in that and a quadruple-zeta one, in PySCF (8 atoms): 738 s on 16 vCPUs (AMD EPYC).", "CCSD(T) in a triple-zeta basis, and MP2 in that and a quadruple-zeta one, in PySCF (11 atoms): 122 s on 8 vCPUs (Intel Xeon)."]}